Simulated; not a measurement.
{"reaction": "Pt(CH2CHCH2)2 + NH3 → PtH(CH2CHCH2)2(NH2)", "what": "Oxidative addition in the gas: the metal inserts into the N–H bond of NH3.", "abbreviations": {"CH2CHCH2": "allyl"}, "about": "One reaction of two uncharged molecules in the gas. The first is a precursor for atomic layer or chemical vapour deposition, a fragment of one or the product of its earlier exchanges, and the other a co-reactant, etchant, by-product or radical that it may meet. Such reactions run where doses overlap, and are only analogues of those on a surface. The reaction was listed by rule, so the same pair may react faster in another way, and its molecules may never have been made. Each is taken as a monomer, though some, such as BH3 and many of Al's, dimerise. Formulas show which atoms are joined, and no multiple bonds.", "method": {"program": "PySCF 2.15.1, in Gaussian basis sets with density fitting. Elements beyond Kr have scalar-relativistic core potentials, and lighter ones no relativity.", "search": "The learned potential OrbMol-v2 searched each molecule's shapes, conformers and spins. It sought the path from random guesses with the bonds half made, and by drawing the free molecules together, and followed each saddle down on both sides. Isomers of one complex are taken to interconvert freely.", "structures": "The lowest few forms of each molecule and the lowest path's saddles were relaxed in ωB97X-D3(BJ), in def2-TZVP with def2-SVP on C and H. So were that path's intermediates, and the reactants' complex and the deepest one where the potential binds them by over 34 kJ/mol, in one whole spin. That functional also gave the harmonic vibrations (by finite differences), the dipoles, the Mayer bond orders and the Hirshfeld charges, whose free atoms are spherical, spin-restricted Hartree–Fock ones.", "energies": "Single points on those structures in def2-TZVPD, with no counterpoise correction. ωB97M-V is the main method, and each molecule has the spin that is lowest in it. Open shells are unrestricted, and so is a singlet saddle, pair's complex or molecule with a partly filled d shell, where ωB97X-D3(BJ) finds that lower. Those states were tested for stability only in that functional, from which the others start. The d⁰ molecules of Cr, Ru and Os were tested too, unless a doubt says otherwise, but are taken as open shells only where all four functionals prefer that by 8 kJ/mol or more, since exact exchange favours it. Other singlet molecules are restricted and untested. r²SCAN has no exact exchange, and usually puts barriers too low. Spin–orbit coupling is left out, but for the levels of free O, OH and halogen atoms, which are from separate first-order PBE0 runs in our DFT code.", "CCSD(T)": "On restricted Hartree–Fock orbitals with a frozen core, in def2-TZVPP, plus MP2's change on going to def2-QZVPP. It isn't extrapolated to a complete basis. Transition metals' outer s and p shells, and the d shells of Ga to Br and In to I, are correlated in these valence bases with no counterpoise correction, which overbinds their saddles and complexes (by up to 26 kJ/mol, or 39%, in a few tests in MP2).", "thermal_terms": "Ideal gases at 1 bar, of rigid rotors with unscaled harmonic vibrations, each in one conformer. The entropy of modes under about 100 cm⁻¹ is damped by Grimme's formula. All the methods share these terms.", "rates": "Transition-state theory from the free reactants over each saddle, with Eckart's tunnelling. That is in series with their meeting, as hard spheres 5 Å across, and with the products' parting, by detailed balance with such a meeting (or for a single product, with its falling apart at kT/h). They're forward rates, in the limit of high pressure, with any complex in a steady state. An error of 10 kJ/mol changes one eightfold at 300 °C. The shared entropies' error can be tenfold too, and isn't in the spread."}, "known_errors": ["Against measurements on small molecules, ωB97M-V missed three of our five marks. Its reaction enthalpies are off by 7 kJ/mol on average (8%) in 27 cases with no transition metal, which passed, and by 20 (24%) in 14 with one, which missed. Its 16 rates of abstraction are off threefold on average, which passed. Its 12 other rates are off twentyfold, and their changes between like cases by 106%, which missed. The worst are its only two of transition metals: Ti(NMe2)4 with NH3 is ten million times too slow, for no known reason, and Fe(CO)4 with H2, which changes spin, 20,000 times too fast. Its 20 activation energies are off by 7 kJ/mol (42%), which missed. In that order CCSD(T), which lacks that Ti case, is off by 6%, 16%, elevenfold, eightfold and 21%. Four more cases have no calculated rate. Nearly all the rates are of silanes and germanes, and none is of Mo, W, Ru, Rh or Ir, nor of an exchange between centres, a silylation, an addition to an oxo or a transfer of O.", "In 47 random cases with a rate, most of them small, a separate search from other random starts gave one over ten times higher in 1 (2%), by 300,000 times, and over ten times lower in 2.", "DFT refines only the potential's lowest saddle for a stage, unless that fails. "], "molecules": {"Pt(CH2CHCH2)2": {"spin": "singlet", "charges_e": ["Pt +0.27"], "dipole_D": 0.32, "symmetry_number": 2}, "NH3": {"spin": "singlet", "reacting_bonds": ["N–H 1.01 Å, order 1.00"], "charges_e": ["N -0.33"], "dipole_D": 1.7, "symmetry_number": 3}, "PtH(CH2CHCH2)2(NH2)": {"spin": "singlet", "reacting_bonds": ["Pt–N 2.06 Å, order 0.84", "Pt–H 1.56 Å, order 0.85"], "charges_e": ["Pt +0.47"], "dipole_D": 2.68, "symmetry_number": 1}}, "the_parted_bond_in_the_product": "N–H 2.53 Å, order 0.00", "reaction_enthalpy_at_298_K_kJ_mol": {"ωB97M-V": 129.5, "PW6B95-D3(BJ)": 135.3, "PBE0-D3(BJ)": 124.8, "r²SCAN-D4": 106.1, "CCSD(T)": 117.1, "range": "29.2 kJ/mol, 24% of their mean size", "signs": "agree"}, "of_which_zero_point_kJ_mol": 5.7, "reaction_entropy_at_298_K_J_mol_K": -145.9, "ωB97M-V_reaction_free_energy_at_1_bar_kJ_mol": {"100 °C": 184.0, "200 °C": 198.4, "300 °C": 212.6, "400 °C": 226.6}, "paths": [{"whole_spin": "singlet", "tries": 176, "path": "The lowest found. A lower one may exist.", "stages": [{"imaginary_mode_cm-1": "697i", "enthalpy_over_the_free_reactants_at_298_K_kJ_mol": {"ωB97M-V": 180.2, "PBE0-D3(BJ)": 171.6, "r²SCAN-D4": 153.6, "CCSD(T)": 169.1, "range": "26.6 kJ/mol, 16% of their mean size", "signs": "agree"}, "of_which_zero_point_kJ_mol": -5.0, "entropy_at_298_K_J_mol_K": -129.3, "parting": ["N–H 1.79 Å, order 0.27"], "forming": ["Pt–N 2.02 Å, order 0.79", "Pt–H 1.54 Å, order 0.78"], "charge_on_the_first_reactants_atoms_e": 0.11, "structure_Å": "Pt 0.00 0.00 0.00; C -0.50 2.17 0.24; H 0.47 2.63 0.01; H -1.02 2.56 1.11; C -1.25 1.57 -0.80; H -2.33 1.41 -0.64; C -0.59 0.87 -1.86; H 0.33 1.30 -2.27; H -1.20 0.32 -2.58; C 1.07 -3.69 0.97; H 0.73 -4.50 1.63; H 2.14 -3.46 0.96; C 0.21 -3.02 0.19; H -0.85 -3.29 0.23; C 0.55 -1.89 -0.73; H 0.07 -2.04 -1.70; H 1.64 -1.85 -0.89; N 0.86 -0.46 1.76; H 0.85 -1.45 2.00; H 0.60 0.09 2.57; H -0.83 -0.53 1.19"}]}], "rates": {"°C": [100, 200, 300, 400], "log10_rate_constant_cm3_per_molecule_and_s": {"ωB97M-V": [-38.3, -32.9, -29.3, -26.7], "PBE0-D3(BJ)": [-37.1, -31.9, -28.5, -26.1], "r²SCAN-D4": [-34.6, -29.9, -26.8, -24.7], "CCSD(T)": [-36.7, -31.6, -28.3, -25.9], "range": [3.7, 3.0, 2.5, 2.0]}, "ωB97M-V_log10_chance_per_collision": [-29.0, -23.6, -20.1, -17.6], "ωB97M-V_limited_at_300_°C_by": "a saddle", "ωB97M-V_tunnelling_factor_at_the_highest_saddle": [1.4, 1.2, 1.1, 1.1]}, "doubts": ["A single product has to lose its energy in collisions, so at a reactor's low pressure the rate can be far lower, or the product may fall apart in another way.", "Some of these results are doubtful; see the notes after them."], "notes_on_the_results": {"doubts": ["The singlet saddle didn't converge in PW6B95-D3(BJ)."]}, "run_times": ["search over shapes, conformers and spins, with the learned potential OrbMol-v2, 3 runs (4 to 21 atoms): 12 to 200 s each on 4 vCPUs (AMD EPYC).", "ωB97X-D3(BJ) relaxations and vibrations, and single points in four functionals, in PySCF, 2 runs (17 to 21 atoms): 759 to 2,091 s each on 8 vCPUs (AMD EPYC).", "ωB97X-D3(BJ) relaxations and vibrations, and single points in four functionals, in PySCF (4 atoms): 16 s on 4 vCPUs (AMD EPYC).", "search for a reaction's path, with the learned potential OrbMol-v2, 2 runs (21 atoms): 722 to 835 s each on 16 vCPUs (AMD EPYC).", "ωB97X-D3(BJ) saddle search and vibrations, and single points in four functionals, in PySCF (21 atoms): 3,473 s on 8 vCPUs (Intel Xeon).", "CCSD(T) in a triple-zeta basis, and MP2 in that and a quadruple-zeta one, in PySCF, 3 runs (17 to 21 atoms): 2,247 to 5,922 s each on 32 vCPUs (AMD EPYC, Intel Xeon).", "CCSD(T) in a triple-zeta basis, and MP2 in that and a quadruple-zeta one, in PySCF (4 atoms): 8 s on 4 vCPUs (AMD EPYC)."]}